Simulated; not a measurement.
{"material": "amorphous La₅₃Si₂₈Al₁₉ oxide", "family": "silicate, aluminate and oxynitride glasses", "design": {"Al": 19, "Mg": 0, "Sr": 0, "La": 53, "Y": 0, "Sc": 0, "Ta": 0, "Ti": 0, "nitrogen": 0}, "nominal_atomic_percent": {"La": 20.08, "Si": 10.61, "Al": 7.2, "O": 62.12}, "method": "One small cell of this glass, which a learned potential quenched from the melt. r²SCAN in the DFT code relaxed the atoms without spin, in a cell whose volume the potential had set, and HSE06 was run on the result. A gap lies between a cell's highest filled and lowest empty levels at Γ, so tail and defect states count. The formation energy is from the elements' crystals and O₂ and N₂ molecules, with no correction. The quench is many orders of magnitude faster than any real melt's, and the glass has no hydrogen or pores, so a deposited film may be denser or lighter. This composition may crystallise or unmix when it is really melted.", "check_against_measurements": "None of these values has been checked against measurements.", "atoms_in_the_cell": {"Al": 6, "La": 16, "O": 49, "Si": 8}, "shows_crystalline_order": false, "formation_energy_ev_per_atom": -3.403, "r2scan_gap_ev": 4.135, "hse06_gap_ev": 5.185, "relaxation": {"converged": true, "steps": 11, "energy_change_ev": -0.2, "largest_force_left_ev_per_angstrom": 0.027}, "structure_from_the_learned_potential": {"cubic_cell_side_angstrom": 10.545, "positions_angstrom": {"Al": [[4.734, 10.436, 5.002], [2.779, 1.415, 3.074], [8.719, 3.721, 0.892], [0.228, 8.223, 2.987], [4.046, 1.655, 0.55], [8.067, 3.295, 3.71]], "La": [[6.717, 8.961, 9.679], [5.805, 4.285, 9.257], [7.741, 7.095, 2.544], [5.532, 7.389, 6.07], [6.469, 0.388, 2.333], [1.483, 3.018, 9.552], [0.736, 4.675, 2.683], [8.291, 9.54, 5.601], [1.658, 9.67, 6.096], [4.226, 8.154, 2.819], [1.853, 2.783, 5.775], [9.324, 5.568, 6.168], [4.571, 0.881, 8.107], [2.123, 9.617, 10.345], [10.19, 0.716, 2.372], [4.865, 4.368, 2.869]], "O": [[3.414, 0.836, 6.002], [4.019, 2.753, 9.733], [4.434, 0.02, 10.504], [6.259, 8.708, 1.54], [0.881, 8.965, 8.478], [9.972, 6.742, 8.655], [8.147, 2.32, 6.627], [2.155, 0.989, 8.783], [8.634, 9.011, 8.188], [2.533, 4.238, 7.57], [2.864, 6.332, 9.143], [8.309, 0.325, 0.541], [5.664, 2.957, 7.302], [0.054, 3.115, 7.289], [4.625, 5.462, 0.553], [7.653, 2.817, 10.373], [3.112, 6.043, 3.754], [1.359, 0.901, 4.016], [2.876, 3.12, 3.62], [2.729, 6.74, 6.446], [5.487, 8.974, 7.746], [8.207, 1.571, 3.368], [4.148, 0.311, 3.339], [10.162, 0.611, 6.416], [10.183, 2.907, 1.439], [10.254, 8.048, 6.388], [6.227, 9.451, 4.291], [0.856, 9.296, 1.738], [1.041, 5.31, 5.139], [5.722, 6.477, 3.43], [2.977, 7.519, 0.878], [9.334, 9.141, 3.524], [2.058, 4.9, 0.674], [9.466, 4.045, 4.394], [9.51, 4.879, 10.398], [4.809, 5.683, 7.559], [9.413, 1.524, 8.902], [6.595, 3.385, 4.762], [2.424, 1.434, 1.303], [1.439, 7.916, 4.3], [3.862, 8.861, 5.19], [6.073, 0.905, 5.781], [10.143, 6.654, 2.574], [6.849, 0.749, 8.958], [7.79, 7.141, 5.437], [7.864, 5.297, 8.296], [7.853, 6.911, 10.453], [7.719, 4.297, 2.246], [5.181, 2.307, 1.704]], "Si": [[6.587, 2.421, 6.104], [10.053, 8.26, 8.002], [8.759, 5.98, 9.48], [8.06, 1.326, 9.824], [3.128, 6.042, 0.208], [2.09, 6.517, 4.915], [9.574, 1.849, 7.284], [3.193, 5.702, 7.675]]}}, "structure_relaxed_by_dft": {"cubic_cell_side_angstrom": 10.545, "positions_angstrom": {"Al": [[4.69, 10.418, 5.01], [2.782, 1.408, 3.049], [8.766, 3.718, 0.9], [0.214, 8.217, 3.031], [4.052, 1.644, 0.533], [8.13, 3.275, 3.735]], "La": [[6.656, 8.961, 9.668], [5.911, 4.277, 9.253], [7.699, 7.12, 2.56], [5.468, 7.378, 6.008], [6.459, 0.416, 2.374], [1.574, 3.099, 9.518], [0.708, 4.703, 2.674], [8.221, 9.543, 5.65], [1.642, 9.68, 6.059], [4.188, 8.189, 2.754], [1.597, 2.749, 5.668], [9.312, 5.602, 6.185], [4.54, 0.953, 8.071], [2.101, 9.672, 10.357], [10.176, 0.695, 2.358], [4.766, 4.382, 2.808]], "O": [[3.357, 0.762, 6.015], [4.053, 2.784, 9.738], [4.405, 0.008, 10.468], [6.231, 8.734, 1.567], [0.886, 9.036, 8.447], [10.001, 6.807, 8.7], [8.139, 2.195, 6.623], [2.134, 1.07, 8.825], [8.629, 9.045, 8.198], [2.649, 4.073, 7.362], [2.702, 5.943, 9.134], [8.301, 0.317, 0.558], [5.707, 2.988, 7.296], [10.486, 3.266, 7.401], [4.728, 5.503, 0.454], [7.684, 2.819, 10.395], [3.107, 6.041, 3.776], [1.353, 0.895, 3.979], [2.848, 3.105, 3.618], [2.74, 6.667, 6.463], [5.5, 9.035, 7.649], [8.221, 1.549, 3.391], [4.138, 0.29, 3.33], [10.342, 0.812, 6.418], [10.224, 2.895, 1.434], [10.204, 8.066, 6.404], [6.187, 9.396, 4.363], [0.911, 9.261, 1.795], [1.012, 5.306, 5.131], [5.665, 6.494, 3.393], [3.044, 7.529, 0.676], [9.354, 9.182, 3.575], [2.248, 4.871, 0.889], [9.575, 3.907, 4.454], [9.539, 4.927, 10.454], [4.819, 5.71, 7.64], [9.391, 1.47, 8.908], [6.674, 3.437, 4.787], [2.431, 1.402, 1.281], [1.413, 7.878, 4.342], [3.799, 8.838, 5.151], [6.011, 0.968, 5.706], [10.105, 6.665, 2.609], [6.797, 0.768, 9.007], [7.765, 7.128, 5.376], [7.936, 5.329, 8.313], [7.854, 6.948, 10.452], [7.811, 4.298, 2.283], [5.148, 2.304, 1.725]], "Si": [[6.601, 2.43, 6.088], [10.055, 8.307, 8.017], [8.802, 6.025, 9.517], [8.045, 1.313, 9.842], [3.19, 5.994, 0.175], [2.085, 6.489, 4.937], [9.58, 1.916, 7.337], [3.214, 5.554, 7.629]]}}, "run_times": ["a learned potential's quench at 7 K/ps in LAMMPS, 4 melts to a run, 4 runs (399 to 401 atoms): 2,780 to 2,839 s each on 4 vCPUs (AMD EPYC).", "a learned potential's quench of 6 small cells in LAMMPS (79 atoms): 216 s on 4 vCPUs (AMD EPYC).", "r²SCAN relaxation, 6 runs (79 to 82 atoms): 27 to 76 s each on 16 vCPUs (AMD EPYC).", "r²SCAN single point, 6 runs (79 to 82 atoms): 9 to 14 s each on 16 vCPUs (AMD EPYC, Intel Xeon).", "HSE06 single point, 6 runs (79 to 82 atoms): 19 to 27 s each on 16 vCPUs (AMD EPYC, Intel Xeon)."]}